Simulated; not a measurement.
{"material": "I-42d MgGeAs₂(100) on C2/m Al₂O₃(100)", "family": "junctions of semiconductors and insulators", "design": {"substrate": "Al2O3 C2/m", "film": "MgGeAs2", "fit": 1}, "method": "One abrupt interface between two stoichiometric slabs in vacuum, at 0 K, with the film strained to the substrate. Indices are on the axes of each space group's standard setting. Each crystal was relaxed beforehand in r²SCAN+rVV10 in VASP. The learned potential PET-MAD ranked its faces and endings, and with D3 chose the arrangement, and but for magnetic metals and some other magnets set the film's thinning and inner displacements and each slab's far face, which DFT holds as they are. r²SCAN+rVV10 in our DFT code (PAW, 480 eV, dipole correction) relaxed up to 6 Å on each side of the interface, and the same atoms of each slab alone, for up to three pairs of endings. The values are those of the pair with the highest work of separation less the cost of its two cuts, which is the potential's less what the bare slabs gain in DFT. Band edges are those of the unstrained bulk crystals in HSE06, plus any spin–orbit shift from r²SCAN in VASP, lined up by the atoms' potentials in each slab's middle, and followed to the interface along any field there.", "check_against_measurements": {"summary": "The valence offsets were compared with published measurements on 103 pairs, whatever face was measured, and the conduction offsets on 40, many of them derived from measured gaps. They were 0.91 and 0.93 eV off (root mean square). Half of the valence offsets were within 0.38 eV, but 19 missed by over 1 eV, and the worst by 3.9 eV. Sorted afterwards, those with a face that is said to be made neutral by a partly filled plane, or with a warning of a field, did no better than predicting no change, and those with a gap of over 6 eV were about 1.2 eV off. The work and the dipole are unchecked. About a fifth of the library was added after this comparison: most of its magnets, ordered alloys and semimetals, every crystal of over 24 atoms, and those with Pr, Nd or a noble gas.", "properties": {"valence offset": {"bar": "missed, with a mean error in a change of 0.92 eV, against a bar of 0.35 and 1.76 for predicting no change", "least_change_taken_as_resolved": "0.95 eV"}, "conduction offset": {"bar": "missed, with a mean error in a change of 0.70 eV, against a bar of 0.35 and 1.42 for predicting no change", "least_change_taken_as_resolved": "0.95 eV"}}}, "warnings": ["Nothing tests how far the two crystals would react in time, or whether this interface could be grown. Other faces, endings or oxygen contents can give very different values."], "caution": "Some of these results are doubtful; see the notes after them.", "substrate": {"formula": "Al2O3", "space_group": "C2/m", "lattice_lengths_A": [11.754, 2.903, 5.61], "face": "(100)", "cells_in_the_ending": 1, "outer_planes_before_relaxing": "AlO₂, Al at 0.9 Å, O₂ at 2.0 Å", "on_the_relaxed_bare_face": "each element's outermost atom lies at a depth of 0.0 Å for O and 0.3 Å for Al", "hse06_gap_eV": 6.64, "r2scan_rvv10_gap_without_spin_orbit_coupling_eV": 5.57, "spin_orbit_coupling_included": false, "bare_ionisation_energy_eV": 7.93, "bare_electron_affinity_eV": 1.29}, "film": {"formula": "MgGeAs2", "space_group": "I-42d", "lattice_lengths_A": [5.944, 5.944, 11.071], "face": "(100)", "cells_in_the_ending": 1, "outer_planes_before_relaxing": "MgGe, As₄ at 1.5 Å, Mg₂Ge₂ at 3.0 Å (the cut goes through a plane of Mg₂Ge₂, and leaves it partly filled, with MgGe)", "on_the_relaxed_bare_face": "each element's outermost atom lies at a depth of 0.0 Å for Ge, 1.2 Å for Mg and 1.4 Å for As", "note": "The lattice lengths are the unstrained crystal's, and the bare levels the strained film's.", "hse06_gap_eV": 1.51, "r2scan_rvv10_gap_without_spin_orbit_coupling_eV": 1.25, "spin_orbit_coupling_included": true, "bare_ionisation_energy_eV": 4.64, "bare_electron_affinity_eV": 3.13}, "fit": "1 cell of MgGeAs₂(100) on 4 of Al₂O₃(100), with [010] along [010], in 65.1 Å² and 224 atoms; the film is strained by +1.3% and −2.3% in the plane and +0.5% along its normal", "values": {"valence_offset_eV": 3.48, "conduction_offset_eV": -1.64, "work_of_separation_J_per_m2": 0.48, "shortest_distance_across_A": 2.02, "interface_dipole_eV": 0.19, "alignment": "straddling (type I), with the lower conduction edge in MgGeAs₂ and the higher valence edge in MgGeAs₂"}, "standard_errors": {}, "definitions": {"valence_offset_eV": "The film's valence edge less the substrate's.", "conduction_offset_eV": "The film's conduction edge less the substrate's.", "work_of_separation_J_per_m2": "The energy to part the interface into two relaxed slabs, with the film still strained.", "shortest_distance_across_A": "The shortest distance between an atom of the substrate and one of the film.", "interface_dipole_eV": "How far joining raises the film's levels against the substrate's, from where a common vacuum level puts them."}, "search": ["the learned potential PET-MAD, with D3's dispersion, relaxed 32 placings of 2 pairs of endings, and has a work of separation of 0.54 J/m² for this one", "Al₂O₃ ends, before relaxing and in one cell of its face, in AlO₂, Al at 0.9 Å, O₂ at 2.0 Å", "MgGeAs₂ ends, before relaxing and in one cell of its face, in MgGe, As₄ at 1.5 Å, Mg₂Ge₂ at 3.0 Å (the cut goes through a plane of Mg₂Ge₂, and leaves it partly filled, with MgGe)"], "other_endings": ["in the same DFT with MgGeAs₂ ending in As₂, Mg₂Ge₂ at 1.5 Å, As₄ at 3.0 Å (the cut goes through a plane of As₄, and leaves it partly filled, with As₂), which ranks 0.15 J/m² behind: valence offset +2.30 eV, conduction offset −2.82 eV, dipole −0.41 eV and work of separation 0.23 J/m², with a bare ionisation energy of 5.22 eV for MgGeAs₂ and As–Al nearest across (its joined cell's furthest atom, of As, moved 1.04 Å)"], "bonding": "shortest distance across 2.02 Å (Mg–O, the film's atom first); contacts within 1.17 times their covalent radii and 0.7 Å of both atoms' shortest: Mg–O 1.5 per nm² at 2.02 Å", "structure": {"cell_A": [[5.806, 0.0, 0.0], [0.0, 11.219, 0.0], [0.0, 0.0, 60.48]], "symbols": "O O Al Al O O Al Al O O O O Al Al O O Al Al O O O O Al Al O O Al Al O O O O Al Al O O Al Al O O O O Al Al O O Al Al O O O O Al Al O O Al Al O O O O Al Al O O Al Al O O O O Al Al O O Al Al O O O O Al Al O O Al Al O O O O Al Al O O Al Al O O O O Al Al O O Al Al O O O O Al Al O O Al Al O O O O Al Al O O Al Al O O O O Al Al O O Al Al O O O O Al Al O O Al Al O O O O Al Al O O Al Al O O Mg Ge As As As As Mg Mg Ge Ge As As As As Mg Mg Ge Ge As As As As Mg Mg Ge Ge As As As As Mg Mg Ge Ge As As As As Mg Mg Ge Ge As As As As Mg Mg Ge Ge As As As As Mg Mg Ge Ge As As As As Mg Ge", "substrate_atoms": 160, "positions_from_the_learned_potential_A": [[1.45, 1.14, 6.99], [1.45, 4.31, 7.01], [0.0, 5.53, 7.25], [1.45, 2.72, 7.83], [0.0, 2.7, 8.84], [0.0, 5.56, 9.06], [1.45, 5.52, 10.03], [0.0, 2.8, 10.72], [1.45, 3.97, 10.82], [1.45, 1.45, 10.92], [0.0, 2.64, 12.67], [2.9, 0.11, 12.8], [1.45, 1.28, 12.84], [0.0, 4.16, 13.61], [1.45, 4.11, 14.59], [1.45, 1.41, 14.7], [0.0, 1.36, 15.68], [1.45, 4.23, 16.45], [0.0, 5.41, 16.49], [2.9, 2.88, 16.62], [1.45, 4.06, 18.37], [1.45, 1.53, 18.5], [0.0, 2.71, 18.54], [1.45, 5.59, 19.31], [0.0, 5.54, 20.29], [0.0, 2.83, 20.4], [1.45, 2.78, 21.38], [0.0, 0.05, 22.15], [1.45, 1.23, 22.19], [1.45, 4.31, 22.32], [5.8, 5.48, 24.08], [2.91, 2.97, 24.19], [1.45, 4.14, 24.23], [5.79, 1.41, 24.99], [1.46, 1.37, 25.93], [1.45, 4.25, 26.11], [2.89, 4.18, 27.09], [1.41, 1.45, 27.73], [2.88, 2.63, 27.94], [2.87, 0.13, 28.12], [1.45, 6.75, 6.99], [1.45, 9.92, 7.01], [0.0, 11.14, 7.25], [1.45, 8.33, 7.83], [0.0, 8.31, 8.84], [0.0, 11.17, 9.06], [1.45, 11.13, 10.03], [0.0, 8.41, 10.72], [1.45, 9.57, 10.82], [1.45, 7.06, 10.92], [0.0, 8.25, 12.67], [2.9, 5.72, 12.8], [1.45, 6.89, 12.84], [0.0, 9.77, 13.61], [1.45, 9.72, 14.59], [1.45, 7.02, 14.7], [0.0, 6.97, 15.68], [1.45, 9.84, 16.45], [0.0, 11.02, 16.49], [2.9, 8.49, 16.62], [1.45, 9.67, 18.37], [1.45, 7.14, 18.5], [0.0, 8.32, 18.54], [1.45, 11.2, 19.31], [0.0, 11.15, 20.29], [0.0, 8.44, 20.4], [1.45, 8.39, 21.38], [0.0, 5.66, 22.15], [1.45, 6.84, 22.19], [1.45, 9.92, 22.32], [5.8, 11.1, 24.09], [2.91, 8.59, 24.21], [1.45, 9.75, 24.25], [5.8, 7.02, 24.98], [1.47, 6.96, 25.92], [1.46, 9.87, 26.15], [2.9, 9.79, 27.15], [1.43, 7.05, 27.71], [2.91, 8.19, 27.94], [2.88, 5.7, 28.1], [4.35, 1.14, 6.99], [4.35, 4.31, 7.01], [2.9, 5.53, 7.25], [4.36, 2.72, 7.83], [2.9, 2.7, 8.84], [2.9, 5.56, 9.06], [4.35, 5.52, 10.03], [2.9, 2.8, 10.72], [4.36, 3.97, 10.82], [4.36, 1.45, 10.92], [2.9, 2.64, 12.67], [5.81, 0.11, 12.8], [4.35, 1.28, 12.84], [2.9, 4.16, 13.61], [4.35, 4.11, 14.59], [4.35, 1.41, 14.7], [2.9, 1.36, 15.68], [4.35, 4.23, 16.45], [2.9, 5.41, 16.49], [5.81, 2.88, 16.62], [4.35, 4.06, 18.37], [4.35, 1.53, 18.5], [2.9, 2.71, 18.54], [4.35, 5.59, 19.31], [2.9, 5.54, 20.29], [2.9, 2.83, 20.4], [4.35, 2.78, 21.38], [2.9, 0.05, 22.15], [4.35, 1.23, 22.19], [4.35, 4.31, 22.32], [2.91, 5.48, 24.07], [5.8, 2.97, 24.2], [4.35, 4.14, 24.23], [2.91, 1.41, 24.97], [4.34, 1.38, 25.99], [4.35, 4.25, 26.13], [0.01, 4.25, 27.11], [4.38, 1.46, 27.85], [0.01, 2.68, 27.93], [0.0, 0.22, 28.0], [4.35, 6.75, 6.99], [4.35, 9.92, 7.01], [2.9, 11.14, 7.25], [4.36, 8.33, 7.83], [2.9, 8.31, 8.84], [2.9, 11.17, 9.06], [4.35, 11.13, 10.03], [2.9, 8.41, 10.72], [4.36, 9.57, 10.82], [4.36, 7.06, 10.92], [2.9, 8.25, 12.67], [5.81, 5.72, 12.8], [4.35, 6.89, 12.84], [2.9, 9.77, 13.61], [4.35, 9.72, 14.59], [4.35, 7.02, 14.7], [2.9, 6.97, 15.68], [4.35, 9.84, 16.45], [2.9, 11.02, 16.49], [5.81, 8.49, 16.62], [4.35, 9.67, 18.37], [4.35, 7.14, 18.5], [2.9, 8.32, 18.54], [4.35, 11.2, 19.31], [2.9, 11.15, 20.29], [2.9, 8.44, 20.4], [4.35, 8.39, 21.38], [2.9, 5.66, 22.15], [4.35, 6.84, 22.19], [4.35, 9.92, 22.32], [2.91, 11.09, 24.08], [5.8, 8.58, 24.22], [4.36, 9.76, 24.25], [2.93, 7.02, 24.96], [4.35, 6.96, 25.98], [4.34, 9.88, 26.16], [0.0, 9.87, 27.14], [4.42, 7.04, 27.84], [0.02, 8.27, 27.89], [0.04, 5.8, 27.96], [0.27, 2.85, 51.77], [5.07, 7.26, 53.49], [5.07, 8.97, 51.87], [1.96, 1.05, 51.96], [0.98, 7.13, 51.72], [4.08, 4.39, 51.7], [2.98, 8.31, 50.37], [0.17, 11.11, 50.41], [2.9, 2.61, 50.36], [5.69, 5.51, 50.2], [1.41, 4.04, 48.98], [4.4, 6.89, 48.72], [4.26, 1.23, 48.84], [1.46, 9.65, 48.67], [5.8, 2.65, 47.31], [2.89, 5.44, 47.3], [5.79, 8.24, 47.31], [2.89, 11.06, 47.31], [4.35, 9.65, 45.96], [1.57, 1.23, 45.81], [1.31, 6.85, 45.81], [4.34, 4.04, 45.66], [2.89, 8.26, 44.32], [5.79, 11.05, 44.31], [2.89, 2.63, 44.32], [5.8, 5.45, 44.32], [1.44, 4.04, 42.98], [4.47, 6.84, 42.82], [4.21, 1.24, 42.82], [1.44, 9.65, 42.67], [5.8, 2.65, 41.33], [2.89, 5.44, 41.33], [5.79, 8.24, 41.34], [2.89, 11.06, 41.33], [4.35, 9.65, 39.99], [1.57, 1.23, 39.84], [1.31, 6.85, 39.83], [4.34, 4.04, 39.68], [2.89, 8.26, 38.34], [5.79, 11.05, 38.34], [2.89, 2.63, 38.35], [5.8, 5.45, 38.34], [1.44, 4.04, 37.0], [4.47, 6.84, 36.85], [4.21, 1.24, 36.85], [1.44, 9.65, 36.7], [5.8, 2.65, 35.36], [2.89, 5.44, 35.35], [5.79, 8.24, 35.36], [2.89, 11.06, 35.35], [4.35, 9.67, 34.0], [1.6, 1.24, 33.87], [1.29, 6.81, 33.87], [4.35, 4.07, 33.77], [2.92, 8.18, 32.36], [0.04, 11.06, 32.33], [2.89, 2.72, 32.42], [5.72, 5.47, 32.33], [1.18, 3.78, 31.05], [4.67, 7.03, 30.83], [4.36, 1.48, 30.8], [1.21, 9.37, 30.66], [2.95, 5.34, 30.07], [2.76, 11.0, 30.42]], "relaxed_positions_A": [[1.45, 1.14, 6.99], [1.45, 4.31, 7.01], [0.0, 5.53, 7.25], [1.45, 2.72, 7.83], [0.0, 2.7, 8.84], [0.0, 5.56, 9.06], [1.45, 5.52, 10.03], [0.0, 2.8, 10.72], [1.45, 3.97, 10.82], [1.45, 1.45, 10.92], [0.0, 2.64, 12.67], [2.9, 0.11, 12.8], [1.45, 1.28, 12.84], [0.0, 4.16, 13.61], [1.45, 4.11, 14.59], [1.45, 1.41, 14.7], [0.0, 1.36, 15.68], [1.45, 4.23, 16.45], [0.0, 5.41, 16.49], [2.9, 2.88, 16.62], [1.45, 4.06, 18.37], [1.45, 1.53, 18.5], [0.0, 2.71, 18.54], [1.45, 5.59, 19.31], [0.0, 5.54, 20.29], [0.0, 2.83, 20.4], [1.45, 2.78, 21.38], [0.0, 0.05, 22.15], [1.45, 1.23, 22.19], [1.45, 4.31, 22.32], [5.8, 5.49, 24.07], [2.9, 2.97, 24.19], [1.45, 4.14, 24.25], [5.79, 1.42, 24.98], [1.45, 1.38, 25.93], [1.45, 4.25, 26.11], [2.89, 4.18, 27.09], [1.43, 1.42, 27.75], [2.88, 2.64, 27.95], [2.88, 0.17, 28.02], [1.45, 6.75, 6.99], [1.45, 9.92, 7.01], [0.0, 11.14, 7.25], [1.45, 8.33, 7.83], [0.0, 8.31, 8.84], [0.0, 11.17, 9.06], [1.45, 11.13, 10.03], [0.0, 8.41, 10.72], [1.45, 9.57, 10.82], [1.45, 7.06, 10.92], [0.0, 8.25, 12.67], [2.9, 5.72, 12.8], [1.45, 6.89, 12.84], [0.0, 9.77, 13.61], [1.45, 9.72, 14.59], [1.45, 7.02, 14.7], [0.0, 6.97, 15.68], [1.45, 9.84, 16.45], [0.0, 11.02, 16.49], [2.9, 8.49, 16.62], [1.45, 9.67, 18.37], [1.45, 7.14, 18.5], [0.0, 8.32, 18.54], [1.45, 11.2, 19.31], [0.0, 11.15, 20.29], [0.0, 8.44, 20.4], [1.45, 8.39, 21.38], [0.0, 5.66, 22.15], [1.45, 6.84, 22.19], [1.45, 9.92, 22.32], [5.8, 11.09, 24.08], [2.91, 8.58, 24.2], [1.45, 9.74, 24.26], [5.8, 7.02, 25.0], [1.47, 6.96, 25.93], [1.46, 9.85, 26.14], [2.9, 9.82, 27.16], [1.43, 7.05, 27.72], [2.9, 8.2, 27.95], [2.88, 5.7, 28.11], [4.35, 1.14, 6.99], [4.35, 4.31, 7.01], [2.9, 5.53, 7.25], [4.36, 2.72, 7.83], [2.9, 2.7, 8.84], [2.9, 5.56, 9.06], [4.35, 5.52, 10.03], [2.9, 2.8, 10.72], [4.36, 3.97, 10.82], [4.36, 1.45, 10.92], [2.9, 2.64, 12.67], [5.81, 0.11, 12.8], [4.35, 1.28, 12.84], [2.9, 4.16, 13.61], [4.35, 4.11, 14.59], [4.35, 1.41, 14.7], [2.9, 1.36, 15.68], [4.35, 4.23, 16.45], [2.9, 5.41, 16.49], [5.81, 2.88, 16.62], [4.35, 4.06, 18.37], [4.35, 1.53, 18.5], [2.9, 2.71, 18.54], [4.35, 5.59, 19.31], [2.9, 5.54, 20.29], [2.9, 2.83, 20.4], [4.35, 2.78, 21.38], [2.9, 0.05, 22.15], [4.35, 1.23, 22.19], [4.35, 4.31, 22.32], [2.91, 5.49, 24.07], [5.8, 2.97, 24.19], [4.35, 4.14, 24.25], [2.91, 1.41, 24.98], [4.35, 1.38, 25.97], [4.35, 4.25, 26.13], [0.01, 4.23, 27.13], [4.35, 1.42, 27.83], [0.0, 2.65, 27.94], [0.0, 0.2, 27.99], [4.35, 6.75, 6.99], [4.35, 9.92, 7.01], [2.9, 11.14, 7.25], [4.36, 8.33, 7.83], [2.9, 8.31, 8.84], [2.9, 11.17, 9.06], [4.35, 11.13, 10.03], [2.9, 8.41, 10.72], [4.36, 9.57, 10.82], [4.36, 7.06, 10.92], [2.9, 8.25, 12.67], [5.81, 5.72, 12.8], [4.35, 6.89, 12.84], [2.9, 9.77, 13.61], [4.35, 9.72, 14.59], [4.35, 7.02, 14.7], [2.9, 6.97, 15.68], [4.35, 9.84, 16.45], [2.9, 11.02, 16.49], [5.81, 8.49, 16.62], [4.35, 9.67, 18.37], [4.35, 7.14, 18.5], [2.9, 8.32, 18.54], [4.35, 11.2, 19.31], [2.9, 11.15, 20.29], [2.9, 8.44, 20.4], [4.35, 8.39, 21.38], [2.9, 5.66, 22.15], [4.35, 6.84, 22.19], [4.35, 9.92, 22.32], [2.9, 11.09, 24.07], [5.8, 8.57, 24.21], [4.36, 9.75, 24.27], [2.93, 7.02, 24.98], [4.35, 6.96, 26.0], [4.35, 9.85, 26.15], [0.01, 9.86, 27.14], [4.41, 7.04, 27.88], [0.03, 8.26, 27.91], [0.04, 5.8, 27.97], [0.24, 2.87, 51.86], [5.03, 7.27, 53.58], [5.04, 8.98, 51.96], [1.92, 1.06, 52.04], [0.94, 7.14, 51.81], [4.05, 4.4, 51.79], [2.94, 8.32, 50.46], [0.14, 11.12, 50.5], [2.87, 2.63, 50.44], [5.65, 5.52, 50.29], [1.37, 4.05, 49.07], [4.37, 6.9, 48.81], [4.23, 1.24, 48.93], [1.42, 9.66, 48.76], [5.76, 2.66, 47.39], [2.86, 5.45, 47.39], [5.76, 8.25, 47.4], [2.86, 11.07, 47.39], [4.31, 9.66, 46.05], [1.53, 1.25, 45.9], [1.27, 6.86, 45.9], [4.31, 4.05, 45.75], [2.86, 8.27, 44.41], [5.76, 11.06, 44.4], [2.86, 2.64, 44.41], [5.76, 5.46, 44.41], [1.41, 4.05, 43.06], [4.44, 6.86, 42.91], [4.18, 1.25, 42.91], [1.41, 9.66, 42.76], [5.76, 2.66, 41.42], [2.86, 5.45, 41.41], [5.76, 8.25, 41.42], [2.86, 11.07, 41.42], [4.31, 9.66, 40.08], [1.53, 1.25, 39.92], [1.27, 6.86, 39.92], [4.31, 4.05, 39.77], [2.86, 8.27, 38.43], [5.76, 11.06, 38.43], [2.86, 2.64, 38.43], [5.76, 5.46, 38.43], [1.41, 4.05, 37.09], [4.44, 6.86, 36.94], [4.18, 1.25, 36.93], [1.41, 9.66, 36.78], [5.76, 2.66, 35.44], [2.86, 5.45, 35.44], [5.76, 8.25, 35.45], [2.86, 11.07, 35.44], [4.3, 9.66, 34.09], [1.58, 1.26, 33.95], [1.25, 6.83, 33.94], [4.34, 4.12, 33.85], [2.88, 8.18, 32.44], [-0.03, 11.07, 32.48], [2.86, 2.77, 32.54], [5.71, 5.5, 32.38], [1.16, 3.78, 31.12], [4.6, 7.03, 30.87], [4.29, 1.5, 30.91], [1.17, 9.42, 30.73], [2.93, 5.3, 30.09], [2.66, 11.06, 30.85]], "largest_force_eV_per_A": 0.075}, "notes_on_the_results": {"known_limit": "Our DFT code often warns that a k-mesh, which is shifted off Γ, lacks the crystal's symmetry. For 107 bulk crystals with that warning, the HSE06 gaps were within 0.1 eV of VASP's. Its effect on the slabs is untested. ", "warnings": ["MgGeAs₂'s bare levels, and so the dipole, are those of its partly filled plane, and may be far from a real surface's. So may the line-up, where the crystals hardly bond.", "The joined cell has rearranged, moving an atom of Ge in MgGeAs₂ by 1.4 Å, and another search could end elsewhere.", "Alone, the slab of MgGeAs₂ has rearranged, moving an atom of Ge by 1.5 Å. Its bare levels are that slab's, and the work is measured against it."]}, "run_times": ["structure search with the learned potential PET-MAD and D3 (224 atoms): 674 s on 16 vCPUs (AMD EPYC).", "r²SCAN+rVV10 potentials and edges of a bulk crystal in our DFT code, 2 runs (8 to 10 atoms): 5 to 6 s each on 16 vCPUs (AMD EPYC, Intel Xeon).", "HSE06 band edges of a bulk crystal in our DFT code, 2 runs (8 to 10 atoms): 21 to 27 s each on 16 vCPUs (AMD EPYC, Intel Xeon).", "r²SCAN+rVV10 relaxation of a slab in our DFT code, 5 runs (64 to 224 atoms): 113 to 2,281 s each on 16 vCPUs (Intel Xeon).", "r²SCAN+rVV10 single point of a slab in our DFT code, 5 runs (64 to 224 atoms): 36 to 542 s each on 16 vCPUs (AMD EPYC, Intel Xeon)."]}